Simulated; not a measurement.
{"title": "Ordered monolayers of R–Si(OH)₃ (R = dodecyl) on Si(111), with one OH on each top Si atom", "method": "Plane-wave PAW DFT in VASP 6.6.1, at 0 K with no vibrations. rev-vdW-DF2 relaxed the structures, and r²SCAN+rVV10, optB88-vdW and BEEF-vdW are single points on those. The three vdW-DFs use VASP's recommended PAW datasets at 500 eV, and r²SCAN+rVV10 harder ones at 600 eV. The single points have real-space projectors, a dipole correction and on a metal a finer mesh of k-points than the relaxations. Smearing is Gaussian, of 0.15 eV on a metal and otherwise 0.03, and energies are extrapolated to none. At each density, rigid molecules with extended chains were packed from random starts, the learned potential PET-MAD-S with D3 relaxed and varied the best of those, and DFT relaxed the lowest few. The free molecule is the lowest of up to four conformers, with its chain extended.", "known_errors": "This kind of calculation missed our marks against measured monolayers, each of which was compared at its measured density, or else at the one with the lowest energy per molecule. For 33 layers the change of work function was off by 0.5 to 0.6 eV (69 to 87%, by the functional), mostly too negative, which is about as poor as guessing one value. Only 8 of those were measured from a clean face, and there rev-vdW-DF2 was off by 0.4 eV (56%). The tilts of 22 were off by 23° (109%), mostly too large. The thicknesses of 13 were off by 18%, and the densities of 18 by 19%, both mostly too small. The energies are unchecked. A second, harder search of 55 random layers found a packing over 0.1 eV lower for 3 of them, by up to 0.3 eV (16%). It moved their changes of work function, which depend strongly on the packing, by about 0.14 eV (12%) on average, and by up to 1.6 eV. Finer k-points moved 16 layers' energies by at most 0.02 eV (0.3% on average). The layer is a perfect crystal with at most three molecules in its cell, on a flat face. So small a cell can space the heads unevenly, which overstates a layer's crowding. A real layer has disordered chains, domains and pinholes, and may rebuild the face, as thiolates do on Cu, Ag and Au by binding adatoms. The search started from the stated form of the head, with acidic protons free to move, so another form may be lower. No barrier to forming the layer, or to its falling apart, was calculated. The energies leave out the entropy that a gas loses on binding, and any solvent, so they don't by themselves say which density forms. Its silanols aren't condensed with each other, as a real silane layer's partly are.", "face": {"name": "Si(111), with one OH on each top Si atom", "made": "The slab was cut from the bulk crystal, with 3 bilayers and an H-capped back. The lowest bilayer and its H are held. The best arrangements from annealing with the learned potential PET-MAD-S were at most 0.01 eV lower in DFT. It keeps the lattice constants of r²SCAN+rVV10, and was relaxed again in each layer's own cell.", "caveat": "The full, ordered layer is an idealised ending."}, "molecule": {"formula": "C₁₂H₂₈O₃Si", "smiles": "O[Si](O)(O)CCCCCCCCCCCC", "R": "dodecyl"}, "equation": "O–H* + R–Si(OH)₃ → O–Si(OH)₂R* + H₂O", "notation": "* marks what is on the face, and a negative energy is downhill from the clean face and the gas. A tilt is from the face's normal, and the thickness runs from the clean face's highest atom to each molecule's highest, both other than H, and is averaged over the cell's molecules. The change of work function is that of the vacuum level over the face, against that under the slab. It leaves out band bending.", "layers": [{"molecules_per_nm²": 3.91, "area_per_molecule_Å²": 25.6, "molecules_in_the_cell": 2, "k_points": "2×3", "energy_of_the_equation_per_molecule_eV": {"rev-vdW-DF2": -1.77, "r²SCAN+rVV10": -1.77, "optB88-vdW": -2.26, "BEEF-vdW": -1.09}, "energy_per_area_in_rev-vdW-DF2_eV_per_nm²": -6.9, "change_of_work_function_eV": {"rev-vdW-DF2": 0.62, "r²SCAN+rVV10": 0.67, "optB88-vdW": 0.62, "BEEF-vdW": 0.58}, "tilt_of_each_tail_degrees": [48, 47], "thickness_Å": 12.3, "gauche_bonds_within_the_cell's_tails": 0, "each_molecule's_bonds_to_the_face_Å": ["Si–O 1.66", "Si–O 1.70"], "packings_relaxed_with_the_potential": 80, "DFT's_other_packings_above_it_eV_per_molecule": [0.05, 0.07]}, {"molecules_per_nm²": 3.13, "area_per_molecule_Å²": 32.0, "molecules_in_the_cell": 2, "k_points": "2×3", "energy_of_the_equation_per_molecule_eV": {"rev-vdW-DF2": -1.88, "r²SCAN+rVV10": -1.87, "optB88-vdW": -2.35, "BEEF-vdW": -1.27}, "energy_per_area_in_rev-vdW-DF2_eV_per_nm²": -5.9, "change_of_work_function_eV": {"rev-vdW-DF2": 0.41, "r²SCAN+rVV10": 0.45, "optB88-vdW": 0.41, "BEEF-vdW": 0.37}, "tilt_of_each_tail_degrees": [57, 58], "thickness_Å": 10.1, "gauche_bonds_within_the_cell's_tails": 0, "each_molecule's_bonds_to_the_face_Å": ["Si–O 1.68", "Si–O 1.66"], "packings_relaxed_with_the_potential": 80, "DFT's_other_packings_above_it_eV_per_molecule": [0.0, 0.01]}], "between_the_densities": {"molecules_per_nm²_with_the_lowest_energy_per_molecule": {"rev-vdW-DF2": 3.13, "r²SCAN+rVV10": 3.13, "optB88-vdW": 3.13, "BEEF-vdW": 3.13}, "one_density_is_within_0.05_eV_of_the_lowest_in_every_method": true, "energy_of_each_added_molecule_eV": {"from 3.13 to 3.91 per nm²": {"rev-vdW-DF2": -1.3, "r²SCAN+rVV10": -1.4, "optB88-vdW": -1.9, "BEEF-vdW": -0.4}}, "note": "An added molecule's energy is a small difference between two layers, which magnifies their errors several times."}, "structure_of_one_layer": {"molecules_per_nm²": 3.91, "cell_Å": [[-3.844, 6.657, 0.0], [-5.766, -3.329, 0.0], [0.0, 0.0, 48.0]], "atoms_Å": ["Si -5.77 1.11 2.50 held", "H -5.77 1.11 1.00 held", "Si -1.92 3.33 3.28 held", "Si -3.84 0.00 5.62", "Si -5.75 -1.11 6.40", "Si -5.79 5.54 8.81", "Si -7.72 4.46 9.67", "O -7.78 4.58 11.37", "Si -3.84 -2.22 2.50 held", "H -3.84 -2.22 1.00 held", "Si 0.00 0.00 3.28 held", "Si -5.76 3.32 5.65", "Si -7.70 2.24 6.45", "Si -3.81 2.19 8.80", "Si -5.79 1.12 9.51", "O -5.89 1.16 11.18", "H -5.05 0.95 11.72", "Si -1.92 1.11 2.50 held", "H -1.92 1.11 1.00 held", "Si -3.84 0.00 3.28 held", "Si -5.78 -3.34 5.64", "Si -1.94 -1.11 6.44", "Si -7.73 2.25 8.82", "Si -3.87 4.41 9.54", "O -3.97 4.34 11.22", "H -3.28 4.88 11.75", "Si -3.84 4.44 2.50 held", "H -3.84 4.44 1.00 held", "Si -5.77 3.33 3.28 held", "Si -7.69 0.01 5.64", "Si -3.83 2.21 6.44", "Si -5.75 -1.10 8.75", "Si -1.84 1.11 9.58", "O -1.55 1.16 11.22", "Si -2.26 0.91 12.69", "O -1.48 -0.22 13.55", "O -3.81 0.39 12.34", "C -2.35 2.48 13.65", "C -3.26 2.47 14.88", "C -3.43 3.86 15.48", "C -4.46 3.91 16.61", "C -4.70 5.32 17.15", "C -5.71 5.35 18.29", "C -5.96 6.76 18.83", "C -6.96 6.80 19.98", "C -7.21 8.21 20.51", "C -8.21 8.28 21.67", "C -8.44 9.71 22.15", "C -9.41 9.81 23.33", "H -1.62 -1.20 13.41", "H -3.88 -0.54 11.96", "H -2.70 3.25 12.95", "H -1.32 2.79 13.92", "H -2.88 1.76 15.64", "H -4.26 2.09 14.59", "H -2.45 4.23 15.85", "H -3.73 4.56 14.68", "H -5.42 3.49 16.24", "H -4.14 3.24 17.44", "H -3.74 5.75 17.49", "H -5.05 5.96 16.32", "H -5.36 4.70 19.11", "H -6.67 4.92 17.95", "H -5.00 7.20 19.17", "H -6.32 7.41 18.01", "H -6.61 6.15 20.81", "H -7.92 6.36 19.65", "H -6.24 8.65 20.83", "H -7.56 8.85 19.68", "H -9.17 7.83 21.35", "H -7.84 7.66 22.51", "H -8.82 10.32 21.31", "H -7.47 10.16 22.44", "H -9.57 10.85 23.64", "H -9.02 9.26 24.21", "H -10.39 9.38 23.08", "Si -3.57 -2.95 12.78", "O -3.97 -4.51 12.46", "O -1.94 -2.80 13.01", "C -4.41 -2.52 14.38", "C -4.48 -1.14 15.04", "C -5.35 -1.17 16.31", "C -5.56 0.22 16.92", "C -6.54 0.23 18.10", "C -6.81 1.64 18.64", "C -7.81 1.67 19.79", "C -8.08 3.08 20.33", "C -9.07 3.11 21.49", "C -9.31 4.50 22.06", "C -10.32 4.51 23.21", "C -10.59 5.91 23.76", "H -3.20 -5.01 12.00", "H -1.30 -2.78 12.23", "H -3.89 -3.23 15.06", "H -5.42 -2.93 14.28", "H -4.90 -0.40 14.34", "H -3.47 -0.77 15.29", "H -6.33 -1.61 16.05", "H -4.90 -1.85 17.06", "H -4.59 0.63 17.25", "H -5.93 0.91 16.14", "H -7.50 -0.22 17.78", "H -6.16 -0.42 18.91", "H -7.17 2.28 17.82", "H -5.85 2.09 18.97", "H -8.77 1.22 19.46", "H -7.45 1.03 20.61", "H -8.45 3.72 19.50", "H -7.12 3.54 20.65", "H -10.03 2.68 21.16", "H -8.70 2.45 22.30", "H -8.35 4.94 22.40", "H -9.67 5.18 21.25", "H -9.95 3.86 24.02", "H -11.27 4.06 22.86", "H -11.35 5.90 24.56", "H -10.96 6.58 22.96", "H -9.68 6.36 24.17"]}, "run_times": ["rev-vdW-DF2 relaxation of a molecule in VASP, with the learned potential PET-MAD-S choosing the steps (44 atoms): 542 s on 32 vCPUs (AMD EPYC).", "single points of a molecule in VASP, in rev-vdW-DF2, optB88-vdW, BEEF-vdW (44 atoms): 470 s on 32 vCPUs (AMD EPYC).", "single points of a molecule in VASP, in r²SCAN+rVV10 (44 atoms): 530 s on 32 vCPUs (AMD EPYC).", "rev-vdW-DF2 relaxation of a molecule in VASP, with the learned potential PET-MAD-S choosing the steps (3 atoms): 206 s on 8 vCPUs (AMD EPYC).", "single points of a molecule in VASP, in rev-vdW-DF2, optB88-vdW, BEEF-vdW (3 atoms): 410 s on 8 vCPUs (AMD EPYC).", "single points of a molecule in VASP, in r²SCAN+rVV10 (3 atoms): 295 s on 8 vCPUs (AMD EPYC).", "search over packings with the learned potential PET-MAD-S and D3, 2 runs (118 to 127 atoms): 583 to 776 s each on 32 vCPUs (AMD EPYC, Intel Xeon).", "rev-vdW-DF2 relaxation in VASP, with the learned potential PET-MAD-S choosing the steps, 6 runs (118 to 127 atoms): 348 to 657 s each on 32 vCPUs (AMD EPYC, Intel Xeon).", "rev-vdW-DF2 relaxation in VASP, with the learned potential PET-MAD-S choosing the steps, 4 runs (36 to 45 atoms): 508 to 1,040 s each on 16 vCPUs (AMD EPYC, Intel Xeon).", "single points in VASP, in rev-vdW-DF2, optB88-vdW, BEEF-vdW, 2 runs (118 to 127 atoms): 377 to 462 s each on 32 vCPUs (AMD EPYC).", "single points in VASP, in r²SCAN+rVV10, 4 runs (36 to 127 atoms): 241 to 641 s each on 32 vCPUs (AMD EPYC, Intel Xeon).", "single points in VASP, in rev-vdW-DF2, with spin, 2 runs (118 to 127 atoms): 430 to 591 s each on 32 vCPUs (AMD EPYC).", "single points in VASP, in rev-vdW-DF2, optB88-vdW, BEEF-vdW, 2 runs (36 to 45 atoms): 395 to 518 s each on 16 vCPUs (AMD EPYC, Intel Xeon)."]}